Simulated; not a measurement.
{"material": "Pm-3m ScAl₃(111) on P-3m1 HfS₂(0001)", "family": "metals on semiconductors and insulators", "design": {"substrate": "HfS2", "film": "ScAl3", "fit": 1}, "method": "One abrupt interface between two stoichiometric slabs in vacuum, at 0 K, with the film strained to the substrate. Indices are on the axes of each space group's standard setting. Each crystal was relaxed beforehand in r²SCAN+rVV10 in VASP. The learned potential PET-MAD ranked its faces and endings, and with D3 chose the arrangement, and but for magnetic metals and some other magnets set the film's thinning and inner displacements and each slab's far face, which DFT holds as they are. r²SCAN+rVV10 in our DFT code (PAW, 480 eV, dipole correction) relaxed up to 6 Å on each side of the interface, and the same atoms of each slab alone, for up to three pairs of endings. The values are those of the pair with the highest work of separation less the cost of its two cuts, which is the potential's less what the bare slabs gain in DFT. Band edges are those of the unstrained bulk crystals in HSE06, plus any spin–orbit shift from r²SCAN in VASP, lined up by the atoms' potentials in each slab's middle, and followed to the interface along any field there.", "check_against_measurements": {"summary": "The barriers were compared with published measurements on 249 pairs, whatever face was measured and with a pair's two barriers related by its measured gap, and were 0.45 eV off for electrons and 0.53 for holes (root mean square), with the largest misses on wide gaps. Their differences between two substrates under one metal beat predicting none, though for electrons only narrowly without the gaps of over 5 eV, but those between two metals on one substrate didn't: they were 0.44 eV off against 0.38, though 70% of those measured at 0.2 eV or more had the right sign. The works were compared with those of 62 pairs, mostly from liquid drops on ceramics or glass and then raised by 28% (the median by which the solid metals' calculated surface energies exceed their liquids' measured surface tensions), and were 0.76 J/m² too high on average, most of all on nitrides, SiC and diamond, and their differences were worse than predicting none (1.04 against 0.54 J/m²). The dipole is unchecked. Where two metals' barriers were calculated to differ by 0.65 eV or more, the measured difference was typically a third of that, so a ranking of metals is the calculation's, and may not hold in real contacts. The 25 electron barriers that were calculated at 0.6 eV or less, with 1.5 eV or more for holes, were 0.5 eV too low on average. About a fifth of the library was added after this comparison: most of its magnets, ordered alloys and semimetals, every crystal of over 24 atoms, and those with Pr, Nd or a noble gas. Eleven electron barriers with those metals, seven of them Cr's, were then 0.77 eV off, or 0.43 without Cr on BN, which was 2.2 eV too low. Three more were stopped unfinished.", "properties": {"electron barrier": {"bar": "missed, with an error in a change of substrate of 0.63 eV, against a bar of 0.40 and 1.31 for predicting no change", "least_change_taken_as_resolved": "0.65 eV"}, "hole barrier": {"bar": "missed, with an error in a change of substrate of 0.80 eV, against a bar of 0.40 and 1.71 for predicting no change", "least_change_taken_as_resolved": "0.8 eV"}}, "failed": {"a barrier's change between two metals on one substrate": "an error of 0.44 eV, against a bar of 0.40 and 0.38 for predicting no change", "work of separation": "an error in a change of 1.04 J/m², against a bar of 0.45 and 0.54 for predicting no change"}}, "known_limit": "Against measurements of liquid metals on crystals with a gap, this method's works of separation did worse than predicting no change. They are those of ideal, clean faces, and can be many times the measured ones, above all on diamond, SiC and nitrides.", "warnings": ["Nothing tests how far the two crystals would react in time, or whether this interface could be grown. Other faces, endings or oxygen contents can give very different values."], "caution": "Some of these results are doubtful; see the notes after them.", "substrate": {"formula": "HfS2", "space_group": "P-3m1", "lattice_lengths_A": [3.63, 3.63, 5.885], "face": "(0001)", "cells_in_the_ending": 1, "outer_planes_before_relaxing": "S, Hf at 1.4 Å, S at 2.9 Å", "on_the_relaxed_bare_face": "each element's outermost atom lies at a depth of 0.0 Å for S and 1.4 Å for Hf", "hse06_gap_eV": 1.85, "r2scan_rvv10_gap_without_spin_orbit_coupling_eV": 1.33, "spin_orbit_coupling_included": true, "bare_ionisation_energy_eV": 6.81, "bare_electron_affinity_eV": 4.96}, "film": {"formula": "ScAl3", "space_group": "Pm-3m", "lattice_lengths_A": [4.079, 4.079, 4.079], "face": "(111)", "cells_in_the_ending": 1, "outer_planes_before_relaxing": "ScAl₃, ScAl₃ at 2.4 Å", "on_the_relaxed_bare_face": "each element's outermost atom lies at a depth of 0.0 Å for Al and 0.2 Å for Sc", "note": "The lattice lengths are the unstrained crystal's, and the bare levels the strained film's.", "bare_work_function_eV": 4.44}, "fit": "3 cells of ScAl₃(111) on 7 of HfS₂(0001), with [11-2] along [5-4-10], in 79.9 Å² and 144 atoms; the film is strained by −3.9% and −3.9% in the plane and +1.7% along its normal", "values": {"electron_barrier_eV": 0.27, "hole_barrier_eV": 1.57, "work_of_separation_J_per_m2": 0.66, "shortest_distance_across_A": 2.57, "interface_dipole_eV": -0.8}, "standard_errors": {"electron_barrier_eV": 0.2, "hole_barrier_eV": 0.2, "interface_dipole_eV": 0.2}, "definitions": {"electron_barrier_eV": "The substrate's conduction edge less the Fermi level.", "hole_barrier_eV": "The Fermi level less the substrate's valence edge.", "work_of_separation_J_per_m2": "The energy to part the interface into two relaxed slabs, with the film still strained.", "shortest_distance_across_A": "The shortest distance between an atom of the substrate and one of the film.", "interface_dipole_eV": "How far joining raises the film's levels against the substrate's, from where a common vacuum level puts them.", "standard_errors": "Rough allowances for tied endings, a field in a slab, charge in r²SCAN's bands or a semimetal's gap on the k-mesh. They aren't statistical, and leave out the method's own error."}, "search": ["the learned potential PET-MAD, with D3's dispersion, relaxed 32 placings, and has a work of separation of 0.93 J/m² for this one", "HfS₂ ends, before relaxing and in one cell of its face, in S, Hf at 1.4 Å, S at 2.9 Å", "ScAl₃ ends, before relaxing and in one cell of its face, in ScAl₃, ScAl₃ at 2.4 Å"], "other_endings": [], "bonding": "shortest distance across 2.57 Å (Sc–S, the film's atom first); contacts within 1.17 times their covalent radii and 0.7 Å of both atoms' shortest: Sc–S 8.8 per nm² at 2.57–2.95 Å", "structure": {"cell_A": [[-1.815, 9.431, 0.0], [-7.26, -6.287, 0.0], [0.0, 0.0, 46.08]], "symbols": "S Hf S S Hf S S Hf S S Hf S S Hf S S Hf S S Hf S S Hf S S Hf S S Hf S S Hf S S Hf S S Hf S S Hf S S Hf S S Hf S S Hf S S Hf S S Hf S S Hf S S Hf S S Hf S S Hf S S Hf S S Hf S S Hf S S Hf S S Hf S Sc Al Al Al Sc Al Al Al Sc Al Al Al Sc Al Al Al Sc Al Al Al Sc Al Al Al Sc Al Al Al Sc Al Al Al Sc Al Al Al Sc Al Al Al Sc Al Al Al Sc Al Al Al Sc Al Al Al Sc Al Al Al Sc Al Al Al", "substrate_atoms": 84, "positions_from_the_learned_potential_A": [[-3.63, -2.1, 6.64], [-5.45, -3.16, 8.08], [-5.45, -1.06, 9.51], [-3.63, -2.1, 12.52], [-5.44, -3.14, 13.96], [-5.44, -1.05, 15.39], [-3.63, -2.1, 18.41], [-5.44, -3.14, 19.84], [-5.44, -1.05, 21.28], [-3.64, -2.09, 24.21], [-5.44, -3.13, 25.64], [-5.42, -1.07, 27.19], [-5.45, 1.04, 6.64], [-7.27, -0.01, 8.08], [-7.26, 2.09, 9.51], [-5.44, 1.05, 12.52], [-7.26, 0.0, 13.96], [-7.26, 2.1, 15.39], [-5.44, 1.05, 18.41], [-7.26, 0.0, 19.84], [-7.26, 2.1, 21.28], [-5.43, 1.03, 24.23], [-7.27, -0.01, 25.62], [-7.24, 2.08, 27.1], [-1.82, 1.04, 6.64], [-3.64, -0.01, 8.08], [-3.63, 2.09, 9.51], [-1.81, 1.05, 12.52], [-3.63, 0.0, 13.96], [-3.63, 2.1, 15.39], [-1.81, 1.05, 18.41], [-3.63, 0.0, 19.84], [-3.63, 2.1, 21.28], [-1.8, 1.08, 24.23], [-3.6, -0.01, 25.61], [-3.63, 2.11, 27.13], [-3.63, 4.18, 6.64], [-5.45, 3.13, 8.08], [-5.45, 5.23, 9.51], [-3.63, 4.19, 12.52], [-5.44, 3.14, 13.96], [-5.44, 5.24, 15.39], [-3.63, 4.19, 18.41], [-5.44, 3.14, 19.84], [-5.44, 5.24, 21.28], [-3.65, 4.21, 24.23], [-5.48, 3.14, 25.61], [-5.48, 5.24, 27.19], [-7.26, 4.18, 6.64], [-1.82, 9.42, 8.08], [-7.26, -4.2, 9.51], [-7.26, 4.19, 12.52], [0.0, 0.0, 13.96], [-7.26, -4.19, 15.39], [-7.26, 4.19, 18.41], [0.0, 0.0, 19.84], [-7.26, -4.19, 21.28], [-7.26, 4.21, 24.21], [-7.24, -6.27, 25.62], [-7.24, -4.14, 27.19], [-7.26, -2.1, 6.64], [-1.82, 3.13, 8.08], [-1.82, 5.23, 9.51], [-7.26, -2.1, 12.52], [-1.81, 3.14, 13.96], [-1.81, 5.24, 15.39], [-7.26, -2.1, 18.41], [-1.81, 3.14, 19.84], [-1.81, 5.24, 21.28], [-7.25, -2.09, 24.21], [-1.81, 3.19, 25.61], [-1.85, 5.25, 27.1], [-1.82, 7.33, 6.64], [-3.64, 6.27, 8.08], [-1.82, -1.06, 9.51], [-1.81, 7.33, 12.52], [-3.63, 6.29, 13.96], [-1.81, -1.05, 15.39], [-1.81, 7.33, 18.41], [-3.63, 6.29, 19.84], [-1.81, -1.05, 21.28], [-1.81, 7.35, 24.21], [-3.64, 6.31, 25.62], [-1.8, -1.0, 27.1], [-0.61, 1.07, 39.31], [-4.23, -2.07, 39.44], [-3.34, 7.88, 39.44], [-3.33, 0.53, 39.44], [-3.63, 2.11, 36.92], [-1.82, 0.01, 36.98], [-4.53, -0.51, 36.98], [-0.91, 2.64, 36.98], [-3.02, -1.03, 34.58], [-6.65, -4.18, 34.58], [-2.12, 1.59, 34.58], [-2.11, 8.93, 34.58], [-0.62, 1.11, 32.27], [-4.23, -2.11, 32.1], [-3.3, 7.86, 32.11], [-3.3, 0.52, 32.17], [-3.63, 2.12, 29.81], [-1.78, -0.04, 29.79], [-4.48, -0.52, 29.73], [-0.92, 2.7, 29.74], [-4.24, 5.26, 39.31], [-7.86, 2.12, 39.44], [-5.16, 2.64, 39.44], [-6.96, 4.72, 39.44], [-5.45, -3.13, 36.92], [-5.45, 4.2, 36.98], [-8.16, 3.68, 36.98], [-4.54, 6.84, 36.98], [-6.65, 3.16, 34.58], [-3.02, 6.3, 34.58], [-5.75, 5.78, 34.58], [-3.93, 3.69, 34.58], [-4.26, 5.22, 32.27], [-7.89, 2.1, 32.11], [-5.18, 2.63, 32.17], [-6.99, 4.74, 32.1], [-5.44, -3.12, 29.26], [-5.49, 4.17, 29.73], [-8.2, 3.61, 29.85], [-4.45, 6.84, 29.86], [-6.05, 0.02, 39.31], [-2.41, 3.17, 39.44], [-6.97, -2.6, 39.44], [-1.51, 5.77, 39.44], [-1.82, 7.35, 36.92], [-7.27, -1.03, 36.98], [-2.72, 4.73, 36.98], [-6.35, 1.6, 36.98], [-1.21, 4.21, 34.58], [-4.84, 1.06, 34.58], [-7.56, 0.54, 34.58], [-5.74, -1.55, 34.58], [-6.0, 0.02, 32.27], [-2.41, 3.19, 32.17], [-6.93, -2.58, 32.11], [-1.51, 5.82, 32.11], [-1.81, 7.35, 28.64], [-7.3, -0.96, 29.86], [-2.69, 4.79, 29.78], [-6.41, 1.59, 29.79]], "relaxed_positions_A": [[-3.63, -2.1, 6.64], [-5.45, -3.16, 8.08], [-5.45, -1.06, 9.51], [-3.63, -2.1, 12.52], [-5.44, -3.14, 13.96], [-5.44, -1.05, 15.39], [-3.63, -2.1, 18.41], [-5.44, -3.14, 19.84], [-5.44, -1.05, 21.28], [-3.64, -2.09, 24.2], [-5.45, -3.13, 25.63], [-5.43, -1.07, 27.19], [-5.45, 1.04, 6.64], [-7.27, -0.01, 8.08], [-7.26, 2.09, 9.51], [-5.44, 1.05, 12.52], [-7.26, 0.0, 13.96], [-7.26, 2.1, 15.39], [-5.44, 1.05, 18.41], [-7.26, 0.0, 19.84], [-7.26, 2.1, 21.28], [-5.43, 1.03, 24.22], [-7.26, -0.01, 25.64], [-7.24, 2.11, 27.09], [-1.82, 1.04, 6.64], [-3.64, -0.01, 8.08], [-3.63, 2.09, 9.51], [-1.81, 1.05, 12.52], [-3.63, 0.0, 13.96], [-3.63, 2.1, 15.39], [-1.81, 1.05, 18.41], [-3.63, 0.0, 19.84], [-3.63, 2.1, 21.28], [-1.81, 1.1, 24.22], [-3.59, 0.01, 25.63], [-3.64, 2.11, 27.13], [-3.63, 4.18, 6.64], [-5.45, 3.13, 8.08], [-5.45, 5.23, 9.51], [-3.63, 4.19, 12.52], [-5.44, 3.14, 13.96], [-5.44, 5.24, 15.39], [-3.63, 4.19, 18.41], [-5.44, 3.14, 19.84], [-5.44, 5.24, 21.28], [-3.66, 4.2, 24.21], [-5.48, 3.12, 25.62], [-5.49, 5.26, 27.18], [-7.26, 4.18, 6.64], [-1.82, 9.42, 8.08], [-7.26, -4.2, 9.51], [-7.26, 4.19, 12.52], [0.0, 0.0, 13.96], [-7.26, -4.19, 15.39], [-7.26, 4.19, 18.41], [0.0, 0.0, 19.84], [-7.26, -4.19, 21.28], [-7.26, 4.21, 24.19], [-7.25, -6.25, 25.61], [-7.23, -4.15, 27.19], [-7.26, -2.1, 6.64], [-1.82, 3.13, 8.08], [-1.82, 5.23, 9.51], [-7.26, -2.1, 12.52], [-1.81, 3.14, 13.96], [-1.81, 5.24, 15.39], [-7.26, -2.1, 18.41], [-1.81, 3.14, 19.84], [-1.81, 5.24, 21.28], [-7.24, -2.08, 24.2], [-1.83, 3.21, 25.63], [-1.85, 5.24, 27.11], [-1.82, 7.33, 6.64], [-3.64, 6.27, 8.08], [-1.82, -1.06, 9.51], [-1.81, 7.33, 12.52], [-3.63, 6.29, 13.96], [-1.81, -1.05, 15.39], [-1.81, 7.33, 18.41], [-3.63, 6.29, 19.84], [-1.81, -1.05, 21.28], [-1.82, 7.34, 24.24], [-3.66, 6.3, 25.63], [-1.81, -1.0, 27.1], [-0.61, 1.06, 39.41], [-4.23, -2.07, 39.53], [-3.34, 7.88, 39.53], [-3.33, 0.52, 39.53], [-3.63, 2.11, 37.02], [-1.82, 0.01, 37.08], [-4.53, -0.51, 37.08], [-0.91, 2.64, 37.08], [-3.02, -1.04, 34.67], [-6.66, -4.18, 34.68], [-2.12, 1.58, 34.67], [-2.12, 8.92, 34.68], [-0.61, 1.1, 32.34], [-4.22, -2.11, 32.18], [-3.3, 7.87, 32.19], [-3.3, 0.52, 32.26], [-3.63, 2.11, 29.87], [-1.76, -0.01, 29.84], [-4.46, -0.52, 29.84], [-0.95, 2.71, 29.81], [-4.24, 5.25, 39.41], [-7.86, 2.12, 39.53], [-5.16, 2.64, 39.53], [-6.96, 4.71, 39.53], [-5.45, -3.13, 37.02], [-5.45, 4.2, 37.08], [-8.16, 3.68, 37.08], [-4.54, 6.83, 37.08], [-6.65, 3.15, 34.67], [-3.03, 6.3, 34.68], [-5.75, 5.77, 34.67], [-3.93, 3.68, 34.68], [-4.26, 5.22, 32.35], [-7.88, 2.09, 32.19], [-5.17, 2.62, 32.26], [-6.98, 4.73, 32.17], [-5.45, -3.13, 29.29], [-5.49, 4.15, 29.81], [-8.17, 3.58, 29.91], [-4.45, 6.86, 29.91], [-6.06, 0.01, 39.41], [-2.42, 3.16, 39.53], [-6.97, -2.6, 39.53], [-1.51, 5.76, 39.53], [-1.82, 7.35, 37.02], [-7.27, -1.04, 37.08], [-2.72, 4.72, 37.08], [-6.35, 1.59, 37.08], [-1.21, 4.2, 34.67], [-4.84, 1.06, 34.68], [-7.56, 0.53, 34.67], [-5.75, -1.56, 34.68], [-6.0, -0.0, 32.35], [-2.41, 3.19, 32.26], [-6.94, -2.59, 32.17], [-1.52, 5.8, 32.19], [-1.81, 7.35, 28.57], [-7.33, -0.97, 29.9], [-2.72, 4.8, 29.82], [-6.39, 1.55, 29.84]], "largest_force_eV_per_A": 0.015}, "notes_on_the_results": {"warnings": ["The Fermi level has reached r²SCAN's own conduction band, whose carriers hold it back, so the barriers are less sure. The edges are read just behind the relaxed atoms.", "The joined cell has rearranged, moving an atom of Sc in ScAl₃ by 1.3 Å, and another search could end elsewhere."]}, "run_times": ["structure search with the learned potential PET-MAD and D3 (144 atoms): 158 s on 16 vCPUs (Intel Xeon).", "r²SCAN+rVV10 potentials and edges of a bulk crystal in our DFT code (3 atoms): 5 s on 16 vCPUs (AMD EPYC).", "HSE06 band edges of a bulk crystal in our DFT code (3 atoms): 8 s on 16 vCPUs (AMD EPYC).", "r²SCAN+rVV10 relaxation of a slab in our DFT code, 3 runs (60 to 144 atoms): 29 to 269 s each on 16 vCPUs (AMD EPYC, Intel Xeon).", "r²SCAN+rVV10 single point of a slab in our DFT code, 3 runs (60 to 144 atoms): 15 to 318 s each on 16 vCPUs (AMD EPYC, Intel Xeon)."]}